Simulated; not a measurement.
{"material": "amorphous Si₅₆Ta₄₄ oxide", "family": "silicate, aluminate and oxynitride glasses", "design": {"Al": 0, "Mg": 0, "Sr": 0, "La": 0, "Y": 0, "Sc": 0, "Ta": 44, "Ti": 0, "nitrogen": 0}, "nominal_atomic_percent": {"Si": 17.39, "Ta": 13.66, "O": 68.94}, "method": "One small cell of this glass, which a learned potential quenched from the melt. r²SCAN in the DFT code relaxed the atoms without spin, in a cell whose volume the potential had set, and HSE06 was run on the result. A gap lies between a cell's highest filled and lowest empty levels at Γ, so tail and defect states count. The formation energy is from the elements' crystals and O₂ and N₂ molecules, with no correction. The quench is many orders of magnitude faster than any real melt's, and the glass has no hydrogen or pores, so a deposited film may be denser or lighter. This composition may crystallise or unmix when it is really melted.", "check_against_measurements": "None of these values has been checked against measurements.", "atoms_in_the_cell": {"O": 53, "Si": 14, "Ta": 10}, "shows_crystalline_order": false, "formation_energy_ev_per_atom": -2.935, "r2scan_gap_ev": 4.561, "hse06_gap_ev": 5.69, "relaxation": {"converged": true, "steps": 7, "energy_change_ev": -0.193, "largest_force_left_ev_per_angstrom": 0.037}, "structure_from_the_learned_potential": {"cubic_cell_side_angstrom": 10.697, "positions_angstrom": {"O": [[4.809, 7.453, 7.998], [4.218, 2.01, 7.659], [2.818, 6.658, 2.322], [4.122, 7.644, 5.455], [10.36, 0.39, 7.94], [0.43, 4.141, 5.561], [4.933, 10.062, 9.733], [7.453, 9.283, 9.599], [10.145, 7.901, 10.34], [3.701, 2.724, 2.161], [4.395, 7.59, 10.59], [0.758, 1.442, 5.84], [7.737, 6.701, 0.229], [7.975, 0.095, 6.249], [6.161, 6.061, 2.201], [7.797, 6.253, 8.355], [10.671, 4.959, 8.132], [2.949, 10.509, 4.694], [6.686, 9.942, 3.947], [0.286, 6.376, 2.605], [6.576, 10.027, 1.243], [2.03, 8.539, 9.693], [1.656, 8.151, 4.103], [4.128, 2.642, 10.202], [1.182, 8.604, 1.508], [4.656, 0.326, 2.674], [6.118, 6.023, 6.249], [9.5, 8.247, 7.842], [8.644, 5.335, 2.305], [7.039, 4.099, 0.649], [4.274, 4.943, 0.804], [2.233, 3.614, 8.601], [4.04, 2.457, 5.02], [10.197, 6.556, 5.982], [4.949, 8.403, 2.537], [6.675, 1.219, 10.089], [5.526, 0.583, 5.926], [8.69, 4.465, 6.402], [1.567, 1.759, 3.374], [2.154, 1.051, 9.054], [7.874, 3.365, 8.727], [6.369, 8.725, 6.26], [1.323, 8.226, 6.779], [9.35, 1.627, 4.562], [10.371, 4.945, 0.374], [10.607, 3.751, 2.811], [0.349, 10.401, 10.404], [1.938, 3.776, 0.432], [10.119, 9.313, 5.545], [6.217, 3.176, 6.355], [3.403, 9.54, 7.339], [10.618, 2.271, 9.714], [5.602, 4.362, 8.712]], "Si": [[1.456, 7.478, 2.656], [10.205, 5.102, 2.007], [7.41, 5.564, 1.322], [10.188, 5.038, 6.555], [6.426, 10.322, 10.352], [5.049, 2.09, 6.265], [3.487, 3.552, 0.809], [5.735, 9.804, 2.619], [3.173, 2.319, 8.827], [10.429, 8.038, 6.556], [0.532, 0.815, 9.246], [0.739, 8.838, 10.655], [5.393, 7.441, 6.474], [6.642, 10.17, 5.572]], "Ta": [[7.026, 4.7, 7.34], [2.695, 8.875, 5.594], [8.47, 7.681, 9.401], [0.208, 2.661, 4.365], [3.813, 8.721, 9.01], [0.629, 3.993, 9.693], [4.511, 6.766, 1.526], [6.457, 3.126, 9.862], [3.411, 1.419, 3.595], [9.849, 0.394, 6.085]]}}, "structure_relaxed_by_dft": {"cubic_cell_side_angstrom": 10.697, "positions_angstrom": {"O": [[4.802, 7.466, 7.989], [4.15, 2.04, 7.634], [2.819, 6.636, 2.297], [4.103, 7.694, 5.438], [10.305, 0.403, 7.975], [0.427, 3.997, 5.744], [4.948, 10.089, 9.716], [7.461, 9.273, 9.597], [10.188, 7.875, 10.306], [3.714, 2.766, 2.146], [4.424, 7.591, 10.544], [0.809, 1.25, 5.791], [7.836, 6.695, 0.22], [7.976, 0.044, 6.171], [6.164, 6.098, 2.142], [7.722, 6.297, 8.336], [10.603, 4.963, 8.219], [3.026, 10.542, 4.674], [6.589, 9.967, 3.923], [0.28, 6.402, 2.616], [6.568, 10.045, 1.226], [2.048, 8.567, 9.66], [1.703, 8.179, 4.067], [4.067, 2.614, 10.188], [1.211, 8.598, 1.48], [4.584, 0.324, 2.581], [6.059, 6.027, 6.227], [9.509, 8.22, 7.816], [8.625, 5.36, 2.388], [7.101, 4.116, 0.65], [4.27, 4.952, 0.741], [2.129, 3.563, 8.613], [4.077, 2.466, 4.987], [10.302, 6.499, 6.0], [4.914, 8.416, 2.473], [6.73, 1.221, 10.05], [5.51, 0.579, 5.966], [8.662, 4.523, 6.421], [1.578, 1.752, 3.355], [2.125, 1.018, 9.036], [7.96, 3.421, 8.736], [6.361, 8.724, 6.236], [1.35, 8.253, 6.788], [9.359, 1.656, 4.662], [10.321, 4.865, 0.473], [10.585, 3.795, 2.971], [0.33, 10.385, 10.413], [1.918, 3.795, 0.46], [10.152, 9.271, 5.516], [6.204, 3.175, 6.417], [3.433, 9.556, 7.316], [10.609, 2.255, 9.763], [5.642, 4.357, 8.748]], "Si": [[1.475, 7.477, 2.636], [10.189, 5.096, 2.099], [7.445, 5.583, 1.332], [10.191, 5.004, 6.626], [6.448, 10.345, 10.337], [5.029, 2.089, 6.274], [3.484, 3.564, 0.769], [5.677, 9.822, 2.574], [3.126, 2.311, 8.832], [10.472, 8.005, 6.548], [0.515, 0.806, 9.266], [0.76, 8.824, 10.636], [5.367, 7.465, 6.456], [6.61, 10.172, 5.542]], "Ta": [[6.986, 4.744, 7.319], [2.691, 8.932, 5.566], [8.484, 7.679, 9.389], [0.242, 2.608, 4.448], [3.83, 8.764, 8.983], [0.59, 3.985, 9.754], [4.505, 6.775, 1.473], [6.568, 3.151, 9.842], [3.419, 1.453, 3.552], [9.863, 0.33, 6.117]]}}, "run_times": ["a learned potential's quench at 7 K/ps in LAMMPS, 4 melts to a run, 4 runs (396 to 403 atoms): 2,797 to 3,153 s each on 4 vCPUs (AMD EPYC).", "a learned potential's quench of 6 small cells in LAMMPS (77 atoms): 204 s on 4 vCPUs (AMD EPYC).", "r²SCAN relaxation, 6 runs (77 to 84 atoms): 29 to 90 s each on 16 vCPUs (AMD EPYC, Intel Xeon).", "r²SCAN single point, 6 runs (77 to 84 atoms): 6 to 15 s each on 16 vCPUs (Intel Xeon).", "HSE06 single point, 6 runs (77 to 84 atoms): 13 to 39 s each on 16 vCPUs (AMD EPYC, Intel Xeon)."]}